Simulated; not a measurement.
{"material": "Pnma YCuS₂(100) on P-4m2 HgCdTe₂(001) [zincblende (100)]", "family": "junctions of semiconductors and insulators", "design": {"substrate": "HgCdTe2", "film": "YCuS2", "fit": 1}, "method": "One abrupt interface between two stoichiometric slabs in vacuum, at 0 K, with the film strained to the substrate. Indices are on the axes of each space group's standard setting. Each crystal was relaxed beforehand in r²SCAN+rVV10 in VASP. The learned potential PET-MAD ranked its faces and endings, and with D3 chose the arrangement, and but for magnetic metals and some other magnets set the film's thinning and inner displacements and each slab's far face, which DFT holds as they are. r²SCAN+rVV10 in our DFT code (PAW, 480 eV, dipole correction) relaxed up to 6 Å on each side of the interface, and the same atoms of each slab alone, for up to three pairs of endings. The values are those of the pair with the highest work of separation less the cost of its two cuts, which is the potential's less what the bare slabs gain in DFT. Band edges are those of the unstrained bulk crystals in HSE06, plus any spin–orbit shift from r²SCAN in VASP, lined up by the atoms' potentials in each slab's middle, and followed to the interface along any field there.", "check_against_measurements": {"summary": "The valence offsets were compared with published measurements on 103 pairs, whatever face was measured, and the conduction offsets on 40, many of them derived from measured gaps. They were 0.91 and 0.93 eV off (root mean square). Half of the valence offsets were within 0.38 eV, but 19 missed by over 1 eV, and the worst by 3.9 eV. Sorted afterwards, those with a face that is said to be made neutral by a partly filled plane, or with a warning of a field, did no better than predicting no change, and those with a gap of over 6 eV were about 1.2 eV off. The work and the dipole are unchecked. About a fifth of the library was added after this comparison: most of its magnets, ordered alloys and semimetals, every crystal of over 24 atoms, and those with Pr, Nd or a noble gas.", "properties": {"valence offset": {"bar": "missed, with a mean error in a change of 0.92 eV, against a bar of 0.35 and 1.76 for predicting no change", "least_change_taken_as_resolved": "0.95 eV"}, "conduction offset": {"bar": "missed, with a mean error in a change of 0.70 eV, against a bar of 0.35 and 1.42 for predicting no change", "least_change_taken_as_resolved": "0.95 eV"}}}, "warnings": ["Spin–orbit coupling may close or invert HgCdTe₂'s gap, which these edges don't allow for, so they may be out by a few tenths of an eV.", "Under this face, HgCdTe₂'s ordered cell has planes with unlike shares of Hg and Cd, where a random alloy's are alike. So its bare levels and the values belong to this ordering and ending, and needn't be the alloy's.", "HgCdTe₂ is a small ordered cell, which stands for a crystal whose mixed atoms are usually disordered. Its gap and band edges may differ from a random one's by a few tenths of an eV.", "Nothing tests how far the two crystals would react in time, or whether this interface could be grown. Other faces, endings or oxygen contents can give very different values."], "caution": "Some of these results are doubtful; see the notes after them.", "substrate": {"formula": "HgCdTe2", "space_group": "P-4m2", "lattice_lengths_A": [4.609, 4.609, 6.555], "face": "(001)", "cells_in_the_ending": 2, "outer_planes_before_relaxing": "Hg, Te₂ at 1.6 Å", "on_the_relaxed_bare_face": "each element's outermost atom lies at a depth of 0.0 Å for Hg, 0.1 Å for Te and 1.8 Å for Cd", "hse06_gap_eV": 0.43, "r2scan_rvv10_gap_without_spin_orbit_coupling_eV": 0.29, "spin_orbit_coupling_included": true, "bare_ionisation_energy_eV": 5.08, "bare_electron_affinity_eV": 4.64}, "film": {"formula": "YCuS2", "space_group": "Pnma", "lattice_lengths_A": [13.398, 3.93, 6.229], "face": "(100)", "cells_in_the_ending": 1, "outer_planes_before_relaxing": "S, Y at 0.9 Å, CuS at 2.2 Å", "on_the_relaxed_bare_face": "each element's outermost atom lies at a depth of 0.0 Å for S, 1.1 Å for Y and 2.1 Å for Cu", "note": "The lattice lengths are the unstrained crystal's, and the bare levels the strained film's.", "hse06_gap_eV": 2.65, "r2scan_rvv10_gap_without_spin_orbit_coupling_eV": 1.89, "spin_orbit_coupling_included": true, "bare_ionisation_energy_eV": 6.26, "bare_electron_affinity_eV": 3.61}, "fit": "5 cells of YCuS₂(100) on 6 of HgCdTe₂(001), with [001] along [110], in 127.5 Å² and 216 atoms; the film is strained by +4.6% and −0.5% in the plane and −2.3% along its normal", "values": {"valence_offset_eV": -1.25, "conduction_offset_eV": 0.97, "work_of_separation_J_per_m2": 0.27, "shortest_distance_across_A": 2.85, "interface_dipole_eV": -0.06, "alignment": "straddling (type I), with the lower conduction edge in HgCdTe₂ and the higher valence edge in HgCdTe₂"}, "standard_errors": {}, "definitions": {"valence_offset_eV": "The film's valence edge less the substrate's.", "conduction_offset_eV": "The film's conduction edge less the substrate's.", "work_of_separation_J_per_m2": "The energy to part the interface into two relaxed slabs, with the film still strained.", "shortest_distance_across_A": "The shortest distance between an atom of the substrate and one of the film.", "interface_dipole_eV": "How far joining raises the film's levels against the substrate's, from where a common vacuum level puts them."}, "search": ["the learned potential PET-MAD, with D3's dispersion, relaxed 32 placings, and has a work of separation of 0.26 J/m² for this one", "HgCdTe₂(001) is made neutral by a partly filled outer plane, and ends, before relaxing and in 2 cells of its face, in Hg, Te₂ at 1.6 Å", "YCuS₂ ends, before relaxing and in one cell of its face, in S, Y at 0.9 Å, CuS at 2.2 Å", "HgCdTe₂'s indices are on its ordered cell's axes, and its (001) is the (100) face of its parent zincblende"], "other_endings": [], "bonding": "shortest distance across 2.85 Å (S–Hg, the film's atom first); contacts within 1.17 times their covalent radii and 0.7 Å of both atoms' shortest: Y–Te 0.8 per nm² at 3.80 Å", "structure": {"cell_A": [[4.609, 4.609, 0.0], [-13.827, 13.827, 0.0], [0.0, 0.0, 57.6]], "symbols": "Hg Te Te Cd Cd Te Te Hg Hg Te Te Cd Cd Te Te Hg Hg Te Te Cd Cd Te Te Hg Hg Te Te Cd Cd Te Te Hg Hg Te Te Cd Cd Te Te Hg Hg Te Te Cd Cd Te Te Hg Hg Te Te Cd Cd Te Te Hg Hg Te Te Cd Cd Te Te Hg Hg Te Te Cd Cd Te Te Hg Hg Te Te Cd Cd Te Te Hg Hg Te Te Cd Cd Te Te Hg Hg Te Te Cd Cd Te Te Hg S Y Cu S S Cu Y S S Y Cu S S Cu Y S S Y Cu S S Cu Y S S Y Cu S S Cu Y S S Y Cu S S Cu Y S S Y Cu S S Cu Y S S Y Cu S S Cu Y S S Y Cu S S Cu Y S S Y Cu S S Cu Y S S Y Cu S S Cu Y S S Y Cu S S Cu Y S S Y Cu S S Cu Y S S Y Cu S S Cu Y S S Y Cu S S Cu Y S S Y Cu S S Cu Y S", "substrate_atoms": 96, "positions_from_the_learned_potential_A": [[0.0, 0.0, 6.53], [0.0, 6.58, 6.64], [-0.0, 2.63, 6.65], [-11.52, 16.12, 8.34], [2.3, 6.9, 8.34], [2.32, 4.6, 9.98], [-2.32, 4.6, 9.98], [0.0, 0.0, 11.62], [-0.0, 4.61, 11.62], [-0.0, 6.91, 13.27], [-0.0, 2.3, 13.27], [2.3, 2.3, 14.9], [2.3, 6.91, 14.9], [2.3, 4.61, 16.53], [-2.3, 4.61, 16.53], [0.0, 0.0, 18.18], [-0.0, 4.61, 18.18], [-0.0, 6.91, 19.82], [-0.0, 2.3, 19.82], [2.3, 2.3, 21.46], [2.3, 6.91, 21.46], [2.3, 4.61, 23.09], [-2.3, 4.61, 23.09], [0.0, 0.0, 24.73], [-0.0, 4.61, 24.73], [-0.05, 6.9, 26.37], [0.03, 2.32, 26.33], [2.32, 2.35, 27.99], [2.32, 6.85, 27.9], [2.73, 4.64, 29.64], [-2.57, 4.46, 29.66], [0.09, 4.53, 29.86], [-4.61, 4.61, 6.53], [-4.61, 11.19, 6.64], [-4.61, 7.24, 6.65], [-2.3, 6.91, 8.34], [-2.31, 11.51, 8.34], [-2.29, 9.21, 9.98], [-6.93, 9.21, 9.98], [-4.61, 4.61, 11.62], [-4.61, 9.22, 11.62], [-4.61, 11.52, 13.27], [-4.61, 6.91, 13.27], [-2.3, 6.91, 14.9], [-2.3, 11.52, 14.9], [-2.3, 9.22, 16.53], [-6.91, 9.22, 16.53], [-4.61, 4.61, 18.18], [-4.61, 9.22, 18.18], [-4.61, 11.52, 19.82], [-4.61, 6.91, 19.82], [-2.3, 6.91, 21.46], [-2.3, 11.52, 21.46], [-2.3, 9.22, 23.09], [-6.91, 9.22, 23.09], [-4.61, 4.61, 24.73], [-4.61, 9.22, 24.73], [-4.66, 11.51, 26.41], [-4.59, 6.93, 26.4], [-2.31, 6.9, 28.1], [-2.32, 11.49, 27.99], [-1.96, 9.24, 29.73], [-7.29, 9.19, 29.72], [-4.62, 9.22, 29.89], [-9.22, 9.22, 6.53], [-9.22, 15.8, 6.64], [-9.22, 11.85, 6.65], [-6.91, 11.51, 8.34], [-6.92, 16.12, 8.34], [-6.9, 13.82, 9.98], [-11.53, 13.82, 9.98], [-9.22, 9.22, 11.62], [-9.22, 13.83, 11.62], [-9.22, 16.13, 13.27], [-9.22, 11.52, 13.27], [-6.91, 11.52, 14.9], [-11.52, 11.52, 14.9], [-6.91, 13.83, 16.53], [-11.52, 13.83, 16.53], [-9.22, 9.22, 18.18], [-9.22, 13.83, 18.18], [-9.22, 16.13, 19.82], [-9.22, 11.52, 19.82], [-6.91, 11.52, 21.46], [-11.52, 11.52, 21.46], [-6.91, 13.83, 23.09], [-11.52, 13.83, 23.09], [-9.22, 9.22, 24.73], [-9.22, 13.83, 24.73], [-9.23, 16.11, 26.34], [-9.17, 11.54, 26.38], [-6.93, 11.61, 28.14], [-6.9, 16.12, 27.93], [-6.67, 13.96, 29.77], [-11.97, 13.82, 29.56], [-9.33, 13.93, 29.93], [-6.66, 15.56, 51.07], [-11.74, 13.25, 49.99], [-7.36, 14.86, 49.0], [-9.07, 13.15, 48.93], [-8.16, 16.82, 47.77], [-9.85, 15.13, 47.82], [-10.21, 12.01, 46.6], [-10.49, 14.49, 45.7], [-6.8, 15.41, 44.52], [-9.29, 15.69, 43.6], [-10.75, 11.47, 42.42], [-9.05, 13.18, 42.35], [-8.13, 16.85, 41.31], [-11.04, 13.95, 41.24], [-7.89, 14.35, 40.07], [-10.37, 14.63, 39.15], [-6.69, 15.55, 37.97], [-11.57, 13.43, 37.09], [-7.3, 14.91, 35.84], [-9.0, 13.21, 35.94], [-8.09, 16.91, 34.74], [-9.78, 15.19, 34.81], [-10.06, 12.17, 33.72], [-10.38, 14.56, 32.73], [-3.9, 12.79, 51.07], [-8.97, 10.48, 49.99], [-4.59, 12.1, 49.0], [-6.3, 10.38, 48.93], [-5.39, 14.06, 47.77], [-7.09, 12.36, 47.82], [-7.44, 9.24, 46.6], [-7.72, 11.72, 45.7], [-4.04, 12.64, 44.52], [-6.52, 12.92, 43.6], [-7.98, 8.71, 42.42], [-6.28, 10.41, 42.35], [-5.37, 14.09, 41.31], [-8.27, 11.19, 41.24], [-5.12, 11.58, 40.07], [-7.61, 11.86, 39.15], [-3.92, 12.78, 37.97], [-8.8, 10.65, 37.08], [-4.56, 12.15, 35.85], [-6.28, 10.43, 35.86], [-5.34, 14.12, 34.72], [-7.05, 12.42, 34.7], [-7.31, 9.41, 33.56], [-7.75, 11.78, 32.62], [-1.13, 10.03, 51.07], [-6.2, 7.72, 49.99], [-1.83, 9.33, 49.0], [-3.54, 7.62, 48.93], [-2.63, 11.29, 47.77], [-4.32, 9.6, 47.82], [-4.68, 6.48, 46.6], [-4.96, 8.96, 45.7], [-1.27, 9.88, 44.52], [-3.76, 10.15, 43.6], [-5.22, 5.94, 42.42], [-3.52, 7.65, 42.35], [-2.6, 11.32, 41.31], [-5.51, 8.42, 41.24], [-2.36, 8.82, 40.07], [-4.84, 9.09, 39.15], [-1.15, 10.01, 37.97], [-6.05, 7.9, 37.08], [-1.77, 9.4, 35.84], [-3.48, 7.69, 35.95], [-2.56, 11.39, 34.73], [-4.24, 9.67, 34.81], [-4.5, 6.64, 33.72], [-4.87, 9.01, 32.74], [1.63, 7.26, 51.07], [-3.44, 4.95, 49.99], [0.94, 6.57, 49.0], [-0.77, 4.85, 48.93], [0.14, 8.53, 47.77], [-1.56, 6.83, 47.82], [-1.91, 3.71, 46.6], [-2.19, 6.19, 45.7], [1.49, 7.11, 44.52], [-0.99, 7.39, 43.6], [-2.45, 3.17, 42.42], [-0.75, 4.88, 42.35], [0.17, 8.56, 41.31], [-2.74, 5.66, 41.24], [0.41, 6.05, 40.07], [-2.08, 6.33, 39.15], [1.61, 7.25, 37.97], [-3.27, 5.13, 37.09], [0.99, 6.61, 35.84], [-0.72, 4.91, 35.89], [0.2, 8.61, 34.74], [-1.52, 6.92, 34.78], [-1.79, 3.93, 33.63], [-2.15, 6.31, 32.69], [4.4, 4.5, 51.07], [-0.67, 2.19, 49.99], [3.7, 3.8, 49.0], [1.99, 2.09, 48.93], [2.9, 5.76, 47.77], [1.21, 4.07, 47.82], [0.86, 0.95, 46.6], [0.57, 3.43, 45.7], [4.26, 4.35, 44.52], [1.77, 4.62, 43.6], [0.31, 0.41, 42.42], [2.01, 2.12, 42.35], [2.93, 5.79, 41.31], [0.03, 2.89, 41.24], [3.17, 3.29, 40.07], [0.69, 3.56, 39.15], [4.38, 4.48, 37.97], [-0.51, 2.36, 37.06], [3.73, 3.86, 35.84], [2.03, 2.15, 35.87], [2.96, 5.84, 34.71], [1.25, 4.14, 34.68], [1.02, 1.08, 33.62], [0.55, 3.42, 32.62]], "relaxed_positions_A": [[0.0, 0.0, 6.53], [0.0, 6.58, 6.64], [-0.0, 2.63, 6.65], [-11.52, 16.12, 8.34], [2.3, 6.9, 8.34], [2.32, 4.6, 9.98], [-2.32, 4.6, 9.98], [0.0, 0.0, 11.62], [0.0, 4.61, 11.62], [0.0, 6.91, 13.27], [0.0, 2.3, 13.27], [2.3, 2.3, 14.9], [2.3, 6.91, 14.9], [2.3, 4.61, 16.53], [-2.3, 4.61, 16.53], [0.0, 0.0, 18.18], [0.0, 4.61, 18.18], [0.0, 6.91, 19.82], [0.0, 2.3, 19.82], [2.3, 2.3, 21.46], [2.3, 6.91, 21.46], [2.3, 4.61, 23.09], [-2.3, 4.61, 23.09], [0.0, 0.0, 24.73], [0.0, 4.61, 24.73], [-0.05, 6.89, 26.37], [0.03, 2.32, 26.33], [2.31, 2.34, 28.01], [2.31, 6.86, 27.9], [2.7, 4.65, 29.65], [-2.6, 4.46, 29.68], [0.05, 4.56, 29.9], [-4.61, 4.61, 6.53], [-4.61, 11.19, 6.64], [-4.61, 7.24, 6.65], [-2.3, 6.91, 8.34], [-2.31, 11.51, 8.34], [-2.29, 9.21, 9.98], [-6.93, 9.21, 9.98], [-4.61, 4.61, 11.62], [-4.61, 9.22, 11.62], [-4.61, 11.52, 13.27], [-4.61, 6.91, 13.27], [-2.3, 6.91, 14.9], [-2.3, 11.52, 14.9], [-2.3, 9.22, 16.53], [-6.91, 9.22, 16.53], [-4.61, 4.61, 18.18], [-4.61, 9.22, 18.18], [-4.61, 11.52, 19.82], [-4.61, 6.91, 19.82], [-2.3, 6.91, 21.46], [-2.3, 11.52, 21.46], [-2.3, 9.22, 23.09], [-6.91, 9.22, 23.09], [-4.61, 4.61, 24.73], [-4.61, 9.22, 24.73], [-4.66, 11.51, 26.41], [-4.59, 6.93, 26.4], [-2.31, 6.89, 28.11], [-2.32, 11.49, 27.99], [-1.97, 9.24, 29.73], [-7.29, 9.18, 29.73], [-4.62, 9.23, 29.91], [-9.22, 9.22, 6.53], [-9.22, 15.8, 6.64], [-9.22, 11.85, 6.65], [-6.91, 11.51, 8.34], [-6.92, 16.12, 8.34], [-6.9, 13.82, 9.98], [-11.53, 13.82, 9.98], [-9.22, 9.22, 11.62], [-9.22, 13.83, 11.62], [-9.22, 16.13, 13.27], [-9.22, 11.52, 13.27], [-6.91, 11.52, 14.9], [-11.52, 11.52, 14.9], [-6.91, 13.83, 16.53], [-11.52, 13.83, 16.53], [-9.22, 9.22, 18.18], [-9.22, 13.83, 18.18], [-9.22, 16.13, 19.82], [-9.22, 11.52, 19.82], [-6.91, 11.52, 21.46], [-11.52, 11.52, 21.46], [-6.91, 13.83, 23.09], [-11.52, 13.83, 23.09], [-9.22, 9.22, 24.73], [-9.22, 13.83, 24.73], [-9.24, 16.11, 26.34], [-9.17, 11.54, 26.38], [-6.94, 11.6, 28.14], [-6.91, 16.1, 27.93], [-6.65, 13.95, 29.77], [-11.94, 13.8, 29.57], [-9.3, 13.92, 29.97], [-6.67, 15.55, 51.07], [-11.75, 13.24, 49.99], [-7.37, 14.85, 49.0], [-9.08, 13.14, 48.93], [-8.17, 16.81, 47.77], [-9.86, 15.12, 47.82], [-10.22, 12.0, 46.6], [-10.5, 14.48, 45.69], [-6.82, 15.4, 44.52], [-9.3, 15.68, 43.6], [-10.76, 11.46, 42.42], [-9.06, 13.17, 42.35], [-8.14, 16.84, 41.31], [-11.05, 13.94, 41.24], [-7.9, 14.34, 40.06], [-10.38, 14.62, 39.15], [-6.7, 15.54, 37.97], [-11.59, 13.41, 37.07], [-7.29, 14.91, 35.84], [-9.0, 13.21, 35.94], [-8.09, 16.91, 34.71], [-9.77, 15.2, 34.83], [-10.05, 12.18, 33.68], [-10.36, 14.59, 32.74], [-3.91, 12.78, 51.07], [-8.98, 10.47, 49.99], [-4.6, 12.09, 49.0], [-6.31, 10.37, 48.93], [-5.4, 14.05, 47.77], [-7.1, 12.35, 47.82], [-7.45, 9.23, 46.6], [-7.74, 11.71, 45.69], [-4.05, 12.63, 44.52], [-6.53, 12.91, 43.6], [-8.0, 8.7, 42.42], [-6.29, 10.4, 42.35], [-5.38, 14.08, 41.31], [-8.28, 11.18, 41.24], [-5.13, 11.57, 40.06], [-7.62, 11.85, 39.15], [-3.93, 12.77, 37.97], [-8.81, 10.64, 37.05], [-4.56, 12.15, 35.84], [-6.28, 10.44, 35.85], [-5.34, 14.12, 34.7], [-7.05, 12.43, 34.71], [-7.31, 9.41, 33.52], [-7.73, 11.8, 32.62], [-1.14, 10.02, 51.07], [-6.22, 7.71, 49.99], [-1.84, 9.32, 49.0], [-3.55, 7.61, 48.93], [-2.64, 11.28, 47.77], [-4.33, 9.59, 47.82], [-4.69, 6.47, 46.6], [-4.97, 8.95, 45.69], [-1.28, 9.87, 44.52], [-3.77, 10.14, 43.6], [-5.23, 5.93, 42.42], [-3.53, 7.64, 42.35], [-2.61, 11.31, 41.31], [-5.52, 8.41, 41.24], [-2.37, 8.81, 40.06], [-4.85, 9.08, 39.15], [-1.17, 10.0, 37.97], [-6.06, 7.89, 37.05], [-1.77, 9.41, 35.84], [-3.48, 7.69, 35.95], [-2.56, 11.38, 34.7], [-4.23, 9.68, 34.83], [-4.5, 6.65, 33.69], [-4.86, 9.03, 32.74], [1.62, 7.25, 51.07], [-3.45, 4.94, 49.99], [0.93, 6.56, 49.0], [-0.78, 4.84, 48.93], [0.13, 8.52, 47.77], [-1.57, 6.82, 47.82], [-1.92, 3.7, 46.6], [-2.2, 6.18, 45.69], [1.48, 7.1, 44.52], [-1.0, 7.38, 43.6], [-2.47, 3.16, 42.42], [-0.76, 4.87, 42.35], [0.15, 8.55, 41.31], [-2.75, 5.65, 41.24], [0.4, 6.04, 40.06], [-2.09, 6.32, 39.15], [1.6, 7.24, 37.97], [-3.29, 5.11, 37.07], [0.99, 6.62, 35.84], [-0.72, 4.9, 35.88], [0.21, 8.61, 34.71], [-1.51, 6.92, 34.79], [-1.79, 3.92, 33.58], [-2.13, 6.34, 32.7], [4.39, 4.49, 51.07], [-0.68, 2.18, 49.99], [3.69, 3.79, 49.0], [1.98, 2.08, 48.93], [2.89, 5.75, 47.77], [1.2, 4.06, 47.82], [0.84, 0.94, 46.6], [0.56, 3.42, 45.69], [4.25, 4.34, 44.52], [1.76, 4.61, 43.6], [0.3, 0.4, 42.42], [2.0, 2.11, 42.35], [2.92, 5.78, 41.31], [0.01, 2.88, 41.24], [3.16, 3.28, 40.06], [0.68, 3.55, 39.15], [4.37, 4.47, 37.97], [-0.53, 2.35, 37.04], [3.74, 3.87, 35.84], [2.02, 2.15, 35.88], [2.96, 5.84, 34.69], [1.26, 4.14, 34.7], [1.03, 1.09, 33.6], [0.58, 3.44, 32.63]], "largest_force_eV_per_A": 0.032}, "notes_on_the_results": {"warnings": ["HgCdTe₂'s bare levels, and so the dipole, are those of its partly filled plane, and may be far from a real surface's. So may the line-up, where the crystals hardly bond.", "In the slab of YCuS₂, the elements' potentials have shifted from the bulk's by amounts that differ by 0.26 eV, and their mean places its edges.", "The joined cell has rearranged, moving an atom of Hg in HgCdTe₂ by 1.4 Å, and another search could end elsewhere.", "Alone, the slab of HgCdTe₂ has rearranged, moving an atom of Hg by 1.5 Å, much as in the joined cell. Its bare levels are that slab's, and the work is measured against it."]}, "run_times": ["structure search with the learned potential PET-MAD and D3 (216 atoms): 765 s on 16 vCPUs (AMD EPYC).", "r²SCAN+rVV10 potentials and edges of a bulk crystal in our DFT code, 2 runs (4 to 16 atoms): 4 to 5 s each on 16 vCPUs (AMD EPYC).", "HSE06 band edges of a bulk crystal in our DFT code, 2 runs (4 to 16 atoms): 8 to 10 s each on 16 vCPUs (AMD EPYC).", "r²SCAN+rVV10 relaxation of a slab in our DFT code (216 atoms): 1,014 s on 60 vCPUs (Intel Xeon).", "r²SCAN+rVV10 single point of a slab in our DFT code (216 atoms): 476 s on 60 vCPUs (Intel Xeon).", "r²SCAN+rVV10 relaxation of a slab in our DFT code, 2 runs (96 to 120 atoms): 296 to 380 s each on 16 vCPUs (Intel Xeon).", "r²SCAN+rVV10 single point of a slab in our DFT code, 2 runs (96 to 120 atoms): 198 to 248 s each on 16 vCPUs (Intel Xeon)."]}